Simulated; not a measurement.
{"material": "amorphous As₁₆Ge₁₄Si₁₁Se₅₉", "family": "chalcogenide glasses", "design": {"Ge": 14, "As": 16, "Sb": 0, "Si": 11, "Ga": 0, "chalcogens": {"Se": 100}}, "nominal_atomic_percent": {"As": 16, "Ge": 14, "Si": 11, "Se": 59.0}, "method": "One small cell of this glass, which a learned potential quenched from the melt. r²SCAN-D3 in the DFT code relaxed the atoms without spin, in a cell whose volume the potential had set, and HSE06 was run on the result. A gap lies between a cell's highest filled and lowest empty levels at Γ. The gap without tail states leaves about four orbitals per hundred atoms out of each band. The formation energy is from the elements' crystals, with no correction. The quench is many orders of magnitude faster than any real melt's, and the glass has no hydrogen or pores, so a deposited film may be denser or lighter. This composition may crystallise or unmix when it is really melted. In tests r²SCAN-D3 lowered the potential's resting cells by 20 to 75 meV/atom, so the potential's structures are approximate.", "check_against_measurements": "None of these values has been checked against measurements.", "atoms_in_the_cell": {"As": 12, "Ge": 11, "Se": 46, "Si": 9}, "shows_crystalline_order": false, "formation_energy_ev_per_atom": -0.192, "r2scan_gap_ev": 0.555, "r2scan_gap_without_tail_states_ev": 1.572, "hse06_gap_ev": 0.856, "hse06_gap_without_tail_states_ev": 2.07, "relaxation": {"converged": true, "steps": 13, "energy_change_ev": -1.238, "largest_force_left_ev_per_angstrom": 0.047}, "structure_from_the_learned_potential": {"cubic_cell_side_angstrom": 13.463, "positions_angstrom": {"As": [[1.083, 8.127, 2.343], [12.212, 12.323, 5.079], [5.939, 7.151, 8.593], [4.07, 10.213, 4.237], [1.478, 2.582, 7.145], [11.56, 1.707, 11.332], [3.041, 4.534, 5.399], [13.234, 2.195, 9.435], [2.616, 4.636, 7.868], [13.031, 4.587, 10.124], [2.283, 7.15, 13.09], [0.433, 5.705, 2.337]], "Ge": [[4.467, 10.191, 9.723], [7.294, 6.623, 12.023], [6.22, 4.845, 7.768], [5.797, 12.069, 6.862], [8.439, 2.54, 2.694], [5.63, 11.712, 12.926], [3.646, 0.671, 1.251], [7.85, 1.623, 7.978], [9.491, 9.388, 9.809], [11.086, 7.129, 4.438], [2.191, 11.979, 3.701]], "Se": [[0.988, 8.26, 7.829], [10.706, 8.899, 7.694], [9.92, 9.064, 3.35], [6.563, 8.194, 6.516], [8.359, 3.943, 8.155], [6.065, 4.68, 5.375], [2.772, 6.605, 10.758], [6.086, 11.485, 4.533], [9.449, 2.697, 0.567], [2.191, 10.289, 10.798], [1.029, 12.196, 5.83], [5.84, 1.009, 6.86], [9.494, 3.581, 4.536], [4.533, 3.585, 8.871], [11.94, 5.476, 8.137], [9.786, 0.569, 7.098], [3.192, 6.952, 4.918], [10.981, 4.033, 11.252], [6.515, 4.379, 11.925], [3.248, 0.721, 3.587], [0.689, 3.891, 5.281], [12.674, 8.079, 10.87], [7.954, 11.493, 12.106], [6.648, 7.512, 3.066], [12.198, 1.224, 4.646], [3.732, 11.17, 7.548], [4.096, 9.848, 1.814], [8.545, 0.331, 3.522], [12.335, 11.941, 2.696], [1.857, 1.531, 10.405], [8.155, 7.117, 9.777], [12.826, 8.963, 0.868], [12.843, 1.871, 13.353], [0.581, 5.509, 13.403], [2.989, 2.731, 0.271], [4.857, 12.653, 10.602], [5.939, 0.302, 0.817], [13.318, 8.632, 4.455], [2.126, 12.757, 0.016], [5.861, 8.387, 12.722], [11.526, 5.85, 2.352], [7.58, 11.19, 8.379], [3.872, 5.959, 1.06], [7.949, 1.11, 10.31], [6.469, 3.711, 2.134], [8.879, 6.309, 0.279]], "Si": [[9.955, 1.406, 4.978], [7.128, 12.459, 10.25], [12.003, 9.703, 2.846], [7.799, 4.283, 0.352], [5.485, 6.875, 4.954], [1.494, 1.355, 12.667], [1.375, 8.307, 10.083], [12.377, 7.67, 8.633], [5.125, 7.83, 1.386]]}}, "structure_relaxed_by_dft": {"cubic_cell_side_angstrom": 13.463, "positions_angstrom": {"As": [[0.965, 8.25, 2.407], [12.332, 12.458, 5.19], [5.825, 7.15, 8.427], [4.021, 10.174, 4.272], [1.135, 2.621, 6.998], [11.868, 1.216, 10.859], [2.831, 4.638, 5.282], [0.1, 2.458, 9.467], [2.545, 4.495, 7.767], [12.592, 4.629, 10.466], [2.161, 7.119, 13.226], [0.297, 5.778, 2.489]], "Ge": [[4.559, 10.175, 9.77], [7.159, 6.557, 11.989], [6.06, 4.764, 7.676], [5.943, 11.824, 6.751], [8.57, 2.604, 2.734], [5.584, 11.665, 12.919], [3.804, 0.684, 1.254], [7.893, 1.542, 8.054], [9.38, 9.485, 9.698], [11.02, 7.162, 4.561], [2.119, 11.97, 3.517]], "Se": [[0.968, 8.094, 7.915], [10.711, 9.001, 7.672], [9.778, 9.204, 3.641], [6.746, 8.088, 6.426], [8.191, 3.903, 8.148], [5.865, 4.625, 5.292], [2.559, 6.524, 10.882], [6.126, 11.38, 4.455], [9.561, 2.651, 0.561], [2.254, 10.345, 10.742], [1.168, 12.235, 5.792], [5.945, 0.768, 6.95], [9.558, 3.709, 4.602], [4.474, 3.435, 8.781], [11.589, 5.627, 8.542], [9.985, 0.792, 7.233], [3.262, 7.143, 5.102], [10.618, 3.228, 10.623], [6.418, 4.303, 11.946], [3.377, 0.639, 3.558], [0.371, 4.384, 5.573], [12.651, 8.33, 10.937], [8.056, 11.401, 12.189], [6.69, 7.423, 3.02], [12.282, 1.37, 4.672], [3.913, 10.936, 7.45], [4.133, 9.909, 1.853], [8.633, 0.434, 3.666], [12.245, 12.006, 2.826], [2.098, 1.449, 10.26], [7.939, 7.122, 9.708], [12.67, 9.064, 0.995], [12.993, 1.882, 12.895], [0.516, 5.446, 0.097], [2.995, 2.734, 0.286], [5.015, 12.601, 10.488], [6.038, 0.309, 0.609], [13.205, 8.687, 4.483], [2.323, 12.738, 13.4], [5.887, 8.411, 12.777], [11.431, 6.034, 2.394], [7.909, 11.193, 8.428], [3.81, 6.042, 1.187], [8.065, 1.043, 10.36], [6.631, 3.793, 2.078], [9.014, 6.222, 13.401]], "Si": [[10.062, 1.55, 5.088], [7.287, 12.375, 10.358], [11.795, 9.811, 2.966], [7.927, 4.205, 0.225], [5.505, 6.866, 4.912], [1.717, 1.308, 12.557], [1.375, 8.378, 10.155], [12.316, 7.798, 8.746], [5.112, 7.892, 1.43]]}}, "run_times": ["a learned potential's quench at 0.5 K/ps in LAMMPS, 4 melts to a run, 4 runs (400 atoms): 6,485 to 6,581 s each on 4 vCPUs (AMD EPYC).", "a learned potential's quench of 6 small cells in LAMMPS (78 atoms): 220 s on 4 vCPUs (AMD EPYC).", "r²SCAN-D3 relaxation, 6 runs (76 to 82 atoms): 81 to 392 s each on 16 vCPUs (AMD EPYC, Intel Xeon).", "r²SCAN-D3 single point, 6 runs (76 to 82 atoms): 10 to 27 s each on 16 vCPUs (AMD EPYC, Intel Xeon).", "HSE06 single point, 6 runs (76 to 82 atoms): 27 to 102 s each on 16 vCPUs (AMD EPYC, Intel Xeon)."]}